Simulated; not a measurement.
{"series": "Ordered monolayers: R = 11-aminoundecyl; bare monoclinic HfO₂(-111); 2.29 molecules per nm²", "what_changes": "the head", "about": "These values are gathered from the members' own records, and the series may have further members that aren't given here. A pair of members is compared in the methods that have both. The methods disagree on it if two put it in opposite orders, each by more than any stated margin, and it's otherwise too close to tell if one is within that margin. Signs are counted likewise. A percentage is null where the mean size is within the margin. Agreement between methods doesn't show that they're right.", "quantities": [{"quantity": "the energy of the equation, per molecule, in eV", "methods_and_checks": ["Plane-wave PAW DFT in VASP 6.6.1, at 0 K with no vibrations. rev-vdW-DF2 relaxed the structures, and r²SCAN+rVV10, optB88-vdW and BEEF-vdW are single points on those. These calculations missed our marks against measured monolayers, as their changes of work function are off by 69 to 87%, mostly too negative, and their energies are unchecked. A second, harder search of 55 random layers found a packing over 0.1 eV lower for 3 of them, by up to 0.3 eV (16%). It moved their changes of work function, which depend strongly on the packing, by about 0.14 eV (12%) on average, and by up to 1.6 eV."], "members": [{"member": "R–COOH → RCOO* + H*", "rev-vdW-DF2": -3.37, "r²SCAN+rVV10": -3.72, "optB88-vdW": -3.85, "BEEF-vdW": -2.76}, {"member": "R–PO(OH)₂ → RPO₃H* + H*", "note": "Protons moved as it relaxed. In each cell the molecules have given 2 to the face, where by the equation they give 1. The values are of the relaxed structure.", "rev-vdW-DF2": -4.4, "r²SCAN+rVV10": -4.84, "optB88-vdW": -4.86, "BEEF-vdW": -3.69}, {"member": "R–SH → RS* + H*", "rev-vdW-DF2": -2.5, "r²SCAN+rVV10": -2.76, "optB88-vdW": -2.91, "BEEF-vdW": -1.84}], "agreement": {"margin": 0.1, "all methods": {"on_each_member's_sign": {"agree": 3, "disagree": 0}, "on_each_pair's_order": {"agree": 3, "disagree": 0}}, "r²SCAN+rVV10 against rev-vdW-DF2": {"on_each_member's_sign": {"agree": 3, "disagree": 0}, "on_each_pair's_order": {"agree": 3, "disagree": 0}, "mean_difference": -0.35, "mean_absolute_difference_as_percent_of_the_mean_size": 10.2, "mean_absolute_difference_in_changes_between_members_as_percent_of_their_mean_size": 9.5}, "optB88-vdW against rev-vdW-DF2": {"on_each_member's_sign": {"agree": 3, "disagree": 0}, "on_each_pair's_order": {"agree": 3, "disagree": 0}, "mean_difference": -0.45, "mean_absolute_difference_as_percent_of_the_mean_size": 13.1, "mean_absolute_difference_in_changes_between_members_as_percent_of_their_mean_size": 3.7}, "BEEF-vdW against rev-vdW-DF2": {"on_each_member's_sign": {"agree": 3, "disagree": 0}, "on_each_pair's_order": {"agree": 3, "disagree": 0}, "mean_difference": 0.66, "mean_absolute_difference_as_percent_of_the_mean_size": 19.3, "mean_absolute_difference_in_changes_between_members_as_percent_of_their_mean_size": 5.3}}}, {"quantity": "the change of work function, in eV", "methods_and_checks": ["Plane-wave PAW DFT in VASP 6.6.1, at 0 K with no vibrations. rev-vdW-DF2 relaxed the structures, and r²SCAN+rVV10, optB88-vdW and BEEF-vdW are single points on those. These calculations missed our marks against measured monolayers, as their changes of work function are off by 69 to 87%, mostly too negative, and their energies are unchecked. A second, harder search of 55 random layers found a packing over 0.1 eV lower for 3 of them, by up to 0.3 eV (16%). It moved their changes of work function, which depend strongly on the packing, by about 0.14 eV (12%) on average, and by up to 1.6 eV."], "members": [{"member": "R–COOH → RCOO* + H*", "rev-vdW-DF2": -2.02, "r²SCAN+rVV10": -2.03, "optB88-vdW": -2.02, "BEEF-vdW": -1.92}, {"member": "R–PO(OH)₂ → RPO₃H* + H*", "note": "Protons moved as it relaxed. In each cell the molecules have given 2 to the face, where by the equation they give 1. The values are of the relaxed structure.", "rev-vdW-DF2": -1.92, "r²SCAN+rVV10": -1.89, "optB88-vdW": -1.92, "BEEF-vdW": -1.79}, {"member": "R–SH → RS* + H*", "rev-vdW-DF2": -1.52, "r²SCAN+rVV10": -1.49, "optB88-vdW": -1.51, "BEEF-vdW": -1.42}], "agreement": {"margin": 0.3, "all methods": {"on_each_member's_sign": {"agree": 3, "disagree": 0}, "on_each_pair's_order": {"agree": 2, "disagree": 0, "too_close_to_tell": 1}}, "r²SCAN+rVV10 against rev-vdW-DF2": {"on_each_member's_sign": {"agree": 3, "disagree": 0}, "on_each_pair's_order": {"agree": 2, "disagree": 0, "too_close_to_tell": 1}, "mean_difference": 0.0167, "mean_absolute_difference_as_percent_of_the_mean_size": 1.3, "mean_absolute_difference_in_changes_between_members_as_percent_of_their_mean_size": 8.0}, "optB88-vdW against rev-vdW-DF2": {"on_each_member's_sign": {"agree": 3, "disagree": 0}, "on_each_pair's_order": {"agree": 2, "disagree": 0, "too_close_to_tell": 1}, "mean_difference": 0.00333, "mean_absolute_difference_as_percent_of_the_mean_size": 0.2, "mean_absolute_difference_in_changes_between_members_as_percent_of_their_mean_size": 2.0}, "BEEF-vdW against rev-vdW-DF2": {"on_each_member's_sign": {"agree": 3, "disagree": 0}, "on_each_pair's_order": {"agree": 2, "disagree": 0, "too_close_to_tell": 1}, "mean_difference": 0.11, "mean_absolute_difference_as_percent_of_the_mean_size": 6.0, "mean_absolute_difference_in_changes_between_members_as_percent_of_their_mean_size": 6.0}}}]}